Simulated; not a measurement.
{"formula": "MgPd2Al9", "space_group": "I4_1/amd", "property": "Bader charges", "method": {"name": "r²SCAN, with Bader's analysis of the density", "program": "our DFT code", "known_error": "In our tests on over 100 crystals, our DFT code's and VASP's mean charges of an element differed by 0.01 e in the median, and by about 0.3 e at most, in perchlorates, where our DFT code's match a calculation with all the electrons."}, "notes": ["Sites are numbered by element in the order of the structure's list, and are given only where an element's atoms differ by 0.05 e or more.", "A Bader charge is not an oxidation state: in a salt it's usually smaller, and in an alloy it also counts how the atoms share the space.", "Our own script averages the atoms' charges, and gives any maximum of the density on a bond between two like atoms of a non-metal or metalloid to those atoms.", "Electrons between the atoms, as in an electride, count as an atom's unless the density has a maximum there."], "structure": {"origin_choice": 2, "cell": {"a": 10.973, "c": 6.687}, "sites": [["Mg", "4a", 0, 0.75, 0.125], ["Pd", "8d", 0, 0, 0.5], ["Al", "4b", 0, 0.25, 0.375], ["Al", "32i", 0.1211, 0.0568, 0.1751]], "relaxed_in": "r²SCAN", "starting_structure": "a guess, made by putting other elements into a known structure and scaling its cell"}, "values": {"mean_charges_e": {"Mg": 1.47, "Pd": -3.41, "Al": 0.59}, "charges_of_unlike_sites_e": {"Al1": 0.71, "Al2": 0.58}, "mean_basin_volumes_Å3": {"Mg": 8.8, "Pd": 30.6, "Al": 14.6}}, "ground_state": {"method": "r²SCAN", "program": "our DFT code", "energy_above_hull_meV_per_atom": 85, "magnetic_order": "none"}, "run_times": {"this_property": ["Our DFT code, r²SCAN single point with Bader charges (24 atoms, 256 k-points): 35 s on 16 vCPUs (AMD EPYC)."]}}